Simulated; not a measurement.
{"formula": "AgInAs2O7", "space_group": "C2/c", "property": "orbital make-up of the electronic states", "method": {"name": "r²SCAN, with Löwdin's projections of the states", "program": "our DFT code", "known_error": "In our tests on 61 crystals, our DFT code and VASP agreed within 0.05 eV on a centre and 1 point on a share nine times in ten, but another choice of orbitals often changes a share by 10 to 60% of itself, and typically moves a centre by 0.1 eV, or by 0.3 for an early metal's d and 0.7 for a metal's p."}, "notes": ["Our DFT code projects the states on free atoms' orbitals, made orthogonal by Löwdin's method, and our own script averages over energy, so counts and shares are approximate.", "A shell's centre is the mean energy of the middle 80% of its filled states, over all its element's atoms, and its marks are the means around their 10% and 90% points. Its count includes its share of the bonds, so a formally empty shell has one too.", "What a shell has below the lowest energy that is counted, as in the 2s bands of N, O and F, is left out, so its count can be short.", "Energies are from the valence-band top, and states are counted down to −12 eV, or −17 for In 5s and As 4s. A shell may have gaps between its marks, so its centre is a mean and needn't be a level. Weight in a distant band can pull a mark far out, and the centre too.", "The shares of the highest filled and the lowest empty state are means over any states that are degenerate with them. Those within 0.3 eV can differ, since a flatter band nearby can outweigh that state.", "These states are calculated without spin–orbit coupling, which would split In 5p.", "The remaining notes are on the crystal's structure and ground state.", "r²SCAN puts Cu's and Ag's filled d levels too high, so such a compound's gap is typically 0.8 to 1.5 eV too narrow, and can close."], "caution": "Some of these results are doubtful; see the notes after them.", "structure": {"cell": {"a": 10.34, "b": 8.767, "c": 14.024, "beta": 109.82}, "sites": [["Ag", "8f", 0.088, 0.1465, 0.1194], ["In", "8f", 0.1395, 0.2676, 0.6412], ["As", "8f", 0.1244, 0.4587, 0.4233], ["As", "8f", 0.1701, 0.0803, 0.8672], ["O", "8f", 0.022, 0.4637, 0.6489], ["O", "8f", 0.0233, 0.0991, 0.8924], ["O", "8f", 0.0958, 0.2999, 0.4809], ["O", "8f", 0.177, 0.0932, 0.3195], ["O", "8f", 0.1944, 0.4006, 0.0176], ["O", "8f", 0.197, 0.2288, 0.8015], ["O", "8f", 0.2416, 0.4309, 0.3675]], "relaxed_in": "r²SCAN", "starting_structure": "a guess, made by putting other elements into another crystal's structure, and relaxing or resizing it with learned potentials"}, "values": {"filled_shells": {"Ag 4d": {"electrons_per_atom": 9.9, "centre_eV": -1.04, "lower_mark_eV": -2.9, "upper_mark_eV": -0.2}, "In 5s": {"electrons_per_atom": 0.5, "centre_eV": -6.87, "lower_mark_eV": -9.6, "upper_mark_eV": -3.8}, "In 5p": {"electrons_per_atom": 0.7, "centre_eV": -5.17, "lower_mark_eV": -8.1, "upper_mark_eV": -2.7}, "As 4s": {"electrons_per_atom": 0.5, "centre_eV": -9.8, "lower_mark_eV": -11.5, "upper_mark_eV": -7.4}, "As 4p": {"electrons_per_atom": 1.2, "centre_eV": -5.91, "lower_mark_eV": -8.1, "upper_mark_eV": -3.5}, "O 2p": {"electrons_per_atom": 4.9, "centre_eV": -3.64, "lower_mark_eV": -7.2, "upper_mark_eV": -1.7}}, "shares_within_0.3_eV_of_the_valence_band_top_percent": {"Ag 4d": 70, "O 2p": 27, "As 4p": 1, "the rest": 2}, "shares_within_0.3_eV_of_the_conduction_band_bottom_percent": {"In 5s": 20, "As 4s": 18, "O 2p": 13, "In 5p": 1, "the rest": 46}, "shares_of_the_highest_filled_state_percent": {"Ag 4d": 67, "O 2p": 30, "As 4p": 1, "the rest": 2}, "shares_of_the_lowest_empty_state_percent": {"In 5s": 21, "As 4s": 19, "O 2p": 11, "Ag 4d": 1, "the rest": 49}}, "ground_state": {"method": "r²SCAN", "program": "our DFT code", "energy_above_hull_meV_per_atom": 0, "magnetic_order": "none"}, "notes_on_the_results": {"notes": ["The rest of the states lies in shells that aren't named, such as most elements' outer s, or in no orbital, as between the atoms. At the conduction-band bottom it is so large that the named shells are a poor description. Most metals' empty p shells aren't projected on, so their neighbours' counts and shares take in part of that weight."]}, "run_times": {"this_property": ["Our DFT code, r²SCAN single point with density of states (44 atoms, 4×4×4 k-mesh, 9×9×9 k-mesh for the density of states): 3.1 min on 16 vCPUs (AMD EPYC)."]}}